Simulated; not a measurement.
{"formula": "SrMg2Sn2", "space_group": "P4/nmm", "property": "Bader charges", "method": {"name": "r²SCAN, with Bader's analysis of the density", "program": "our DFT code", "known_error": "In our tests on over 100 crystals, our DFT code's and VASP's mean charges of an element differed by 0.01 e in the median, and by about 0.3 e at most, in perchlorates, where our DFT code's match a calculation with all the electrons."}, "notes": ["Sites are numbered by element in the order of the structure's list, and are given only where an element's atoms differ by 0.05 e or more.", "A Bader charge is not an oxidation state: in a salt it's usually smaller, and in an alloy it also counts how the atoms share the space.", "Our own script averages the atoms' charges, and gives any maximum of the density on a bond between two like atoms of a non-metal or metalloid to those atoms.", "Electrons between the atoms, as in an electride, count as an atom's unless the density has a maximum there.", "The values leave out spin–orbit coupling."], "structure": {"origin_choice": 2, "cell": {"a": 4.797, "c": 24.381}, "sites": [["Sr", "2c", 0.25, 0.25, 0.1292], ["Sr", "2c", 0.25, 0.25, 0.6186], ["Mg", "2a", 0.75, 0.25, 0], ["Mg", "2c", 0.25, 0.25, 0.4336], ["Mg", "4f", 0.75, 0.25, 0.2533], ["Sn", "2b", 0.75, 0.25, 0.5], ["Sn", "2c", 0.25, 0.25, 0.3205], ["Sn", "2c", 0.25, 0.25, 0.8154], ["Sn", "2c", 0.25, 0.25, 0.9327]], "relaxed_in": "r²SCAN", "starting_structure": "a guess, made by putting other elements into another crystal's structure, and relaxing or resizing it with learned potentials"}, "values": {"mean_charges_e": {"Sr": 1.41, "Mg": 1.46, "Sn": -2.16}, "charges_of_unlike_sites_e": {"Sn1": -1.57, "Sn2": -2.81, "Sn3": -2.14, "Sn4": -2.13}, "mean_basin_volumes_Å3": {"Sr": 22.5, "Mg": 8.2, "Sn": 50.7}}, "ground_state": {"method": "r²SCAN", "program": "our DFT code", "energy_above_hull_meV_per_atom": 0, "magnetic_order": "none"}, "run_times": {"this_property": ["Our DFT code, r²SCAN single point with Bader charges (20 atoms, 162 k-points): 15 s on 16 vCPUs (AMD EPYC)."]}}